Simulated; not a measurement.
{"reaction": "Pt(MeCp)(CH3)3 + AlCl3 → Pt(MeCp)(CH3)2Cl + Al(CH3)Cl2", "what": "Exchange of ligands in the gas: CH3 on Pt changes places with Cl on the Al of AlCl3.", "abbreviations": {"MeCp": "methylcyclopentadienyl, C6H7"}, "about": "One reaction of two uncharged molecules in the gas. The first is a precursor for atomic layer or chemical vapour deposition, a fragment of one or the product of its earlier exchanges, and the other a co-reactant, etchant, by-product or radical that it may meet. Such reactions run where doses overlap, and are only analogues of those on a surface. The reaction was listed by rule, so the same pair may react faster in another way, and its molecules may never have been made. Each is taken as a monomer, though some, such as BH3 and many of Al's, dimerise. Formulas show which atoms are joined, and no multiple bonds.", "method": {"program": "PySCF 2.15.1, in Gaussian basis sets with density fitting. Elements beyond Kr have scalar-relativistic core potentials, and lighter ones no relativity.", "search": "The learned potential OrbMol-v2 searched each molecule's shapes, conformers and spins. It sought the path from random guesses with the bonds half made, and by drawing the free molecules together, and followed each saddle down on both sides. Isomers of one complex are taken to interconvert freely.", "structures": "The lowest few forms of each molecule and the lowest path's saddles were relaxed in ωB97X-D3(BJ), in def2-TZVP with def2-SVP on C and H. So were that path's intermediates, and the reactants' complex and the deepest one where the potential binds them by over 34 kJ/mol, in one whole spin. That functional also gave the harmonic vibrations (by finite differences), the dipoles, the Mayer bond orders and the Hirshfeld charges, whose free atoms are spherical, spin-restricted Hartree–Fock ones.", "energies": "Single points on those structures in def2-TZVPD, with no counterpoise correction. ωB97M-V is the main method, and each molecule has the spin that is lowest in it. Open shells are unrestricted, and so is a singlet saddle, pair's complex or molecule with a partly filled d shell, where ωB97X-D3(BJ) finds that lower. Those states were tested for stability only in that functional, from which the others start. The d⁰ molecules of Cr, Ru and Os were tested too, unless a doubt says otherwise, but are taken as open shells only where all four functionals prefer that by 8 kJ/mol or more, since exact exchange favours it. Other singlet molecules are restricted and untested. r²SCAN has no exact exchange, and usually puts barriers too low. Spin–orbit coupling is left out, but for the levels of free O, OH and halogen atoms, which are from separate first-order PBE0 runs in our DFT code.", "thermal_terms": "Ideal gases at 1 bar, of rigid rotors with unscaled harmonic vibrations, each in one conformer. The entropy of modes under about 100 cm⁻¹ is damped by Grimme's formula. All the methods share these terms.", "rates": "Transition-state theory from the free reactants over each saddle, with Eckart's tunnelling. That is in series with their meeting, as hard spheres 5 Å across, and with the products' parting, by detailed balance with such a meeting (or for a single product, with its falling apart at kT/h). They're forward rates, in the limit of high pressure, with any complex in a steady state. An error of 10 kJ/mol changes one eightfold at 300 °C. The shared entropies' error can be tenfold too, and isn't in the spread."}, "known_errors": ["Against measurements on small molecules, ωB97M-V missed three of our five marks. Its reaction enthalpies are off by 7 kJ/mol on average (8%) in 27 cases with no transition metal, which passed, and by 20 (24%) in 14 with one, which missed. Its 16 rates of abstraction are off threefold on average, which passed. Its 12 other rates are off twentyfold, and their changes between like cases by 106%, which missed. The worst are its only two of transition metals: Ti(NMe2)4 with NH3 is ten million times too slow, for no known reason, and Fe(CO)4 with H2, which changes spin, 20,000 times too fast. Its 20 activation energies are off by 7 kJ/mol (42%), which missed. In that order CCSD(T), which lacks that Ti case, is off by 6%, 16%, elevenfold, eightfold and 21%. Four more cases have no calculated rate. Nearly all the rates are of silanes and germanes, and none is of Mo, W, Ru, Rh or Ir, nor of an exchange between centres, a silylation, an addition to an oxo or a transfer of O.", "In 47 random cases with a rate, most of them small, a separate search from other random starts gave one over ten times higher in 1 (2%), by 300,000 times, and over ten times lower in 2.", "DFT refines only the potential's lowest saddle for a stage, unless that fails. "], "molecules": {"Pt(MeCp)(CH3)3": {"spin": "singlet", "reacting_bonds": ["Pt–C 2.05 Å, order 0.95"], "charges_e": ["Pt +0.49"], "dipole_D": 1.75, "symmetry_number": 1}, "AlCl3": {"spin": "singlet", "reacting_bonds": ["Al–Cl 2.07 Å, order 1.27"], "charges_e": ["Al +0.54"], "dipole_D": 0.0, "symmetry_number": 6}, "Pt(MeCp)(CH3)2Cl": {"spin": "singlet", "reacting_bonds": ["Pt–Cl 2.32 Å, order 0.79"], "charges_e": ["Pt +0.49"], "dipole_D": 5.04, "symmetry_number": 1}, "Al(CH3)Cl2": {"spin": "singlet", "reacting_bonds": ["Al–C 1.93 Å, order 1.13"], "charges_e": ["Al +0.56"], "dipole_D": 2.13, "symmetry_number": 2}}, "reaction_enthalpy_at_298_K_kJ_mol": {"ωB97M-V": 62.8, "PW6B95-D3(BJ)": 59.9, "PBE0-D3(BJ)": 59.8, "r²SCAN-D4": 62.2, "range": "3.0 kJ/mol, 5% of their mean size", "signs": "agree"}, "of_which_zero_point_kJ_mol": -2.3, "reaction_entropy_at_298_K_J_mol_K": 16.5, "ωB97M-V_reaction_free_energy_at_1_bar_kJ_mol": {"100 °C": 56.6, "200 °C": 54.8, "300 °C": 53.0, "400 °C": 51.1}, "paths": [{"whole_spin": "singlet", "tries": 218, "path": "The lowest found. A lower one may exist.", "stages": [{"saddle_between": "the reactants' complex and the products' complex, by descents on the potential, whose saddle is like this one", "imaginary_mode_cm-1": "114i", "enthalpy_over_the_free_reactants_at_298_K_kJ_mol": {"ωB97M-V": 48.6, "PBE0-D3(BJ)": 50.3, "r²SCAN-D4": 50.4, "range": "1.8 kJ/mol, 4% of their mean size", "signs": "agree"}, "of_which_zero_point_kJ_mol": 2.0, "entropy_at_298_K_J_mol_K": -191.3, "parting": ["Pt–C 2.94 Å, order 0.19", "Al–Cl 2.19 Å, order 0.85"], "forming": ["Pt–Cl 3.01 Å, order 0.23", "Al–C 1.98 Å, order 0.93"], "charge_on_the_first_reactants_atoms_e": 0.49, "structure_Å": "Pt 0.00 0.00 0.00; C 0.39 -0.68 -1.89; H 0.63 -1.75 -1.81; H -0.50 -0.55 -2.53; H 1.24 -0.15 -2.33; C 2.72 -1.09 0.28; H 1.96 -1.87 0.11; H 3.67 -1.65 0.41; H 2.86 -0.51 -0.64; C 0.19 1.81 -0.92; H -0.20 2.58 -0.24; H -0.35 1.85 -1.88; H 1.26 1.99 -1.09; C -2.37 1.88 1.54; H -3.36 1.86 2.03; H -2.48 2.41 0.59; H -1.69 2.45 2.19; C -1.86 0.49 1.34; C -1.04 -0.24 2.18; H -0.60 0.10 3.12; C -0.81 -1.57 1.60; H -0.18 -2.33 2.07; C -1.49 -1.66 0.40; H -1.52 -2.52 -0.27; C -2.02 -0.32 0.12; H -2.68 -0.07 -0.71; Al 2.78 -0.11 1.99; Cl 4.78 0.47 2.43; Cl 1.95 -1.34 3.57; Cl 1.57 1.72 1.92"}], "lowest_complexes_found": [{"what": "the products' complex", "enthalpy_over_the_free_reactants_at_298_K_kJ_mol": {"ωB97M-V": -64.3, "PW6B95-D3(BJ)": -68.1, "PBE0-D3(BJ)": -65.7, "r²SCAN-D4": -58.6, "range": "9.5 kJ/mol, 15% of their mean size", "signs": "agree"}, "entropy_at_298_K_J_mol_K": -180.6, "parting": ["Pt–C 5.40 Å, order 0.00", "Al–Cl 2.29 Å, order 0.67"], "forming": ["Pt–Cl 2.38 Å, order 0.50", "Al–C 1.94 Å, order 1.11"], "charge_on_the_first_reactants_atoms_e": 0.27}, {"what": "the reactants' complex", "enthalpy_over_the_free_reactants_at_298_K_kJ_mol": {"signs": "agree"}, "entropy_at_298_K_J_mol_K": -190.3, "parting": ["Pt–C 2.05 Å, order 0.86", "Al–Cl 2.10 Å, order 1.15"], "forming": ["Pt–Cl 4.03 Å, order 0.02", "Al–C 2.35 Å, order 0.36"], "other_bonds_between_the_two": ["H–Al 2.02 Å, order 0.16", "H–Al 2.01 Å, order 0.15"], "charge_on_the_first_reactants_atoms_e": 0.24}]}], "rates": {"°C": [100, 200, 300, 400], "log10_rate_constant_cm3_per_molecule_and_s": {"ωB97M-V": [-23.3, -21.7, -20.6, -19.8], "PBE0-D3(BJ)": [-23.5, -21.9, -20.7, -19.9], "r²SCAN-D4": [-23.5, -21.9, -20.8, -19.9], "range": [0.2, 0.2, 0.2, 0.1]}, "ωB97M-V_log10_chance_per_collision": [-13.6, -12.1, -11.0, -10.3], "ωB97M-V_limited_at_300_°C_by": "a saddle", "ωB97M-V_tunnelling_factor_at_the_highest_saddle": [1.0, 1.0, 1.0, 1.0]}, "doubts": ["Some of these results are doubtful; see the notes after them."], "notes_on_the_results": {"doubts": ["The singlet saddle didn't converge in PW6B95-D3(BJ)."]}, "run_times": ["search over shapes, conformers and spins, with the learned potential OrbMol-v2 (26 atoms): 144 s on 16 vCPUs (AMD EPYC).", "ωB97X-D3(BJ) relaxations and vibrations, and single points in four functionals, in PySCF, 2 runs (23 to 26 atoms): 2,424 to 3,207 s each on 8 vCPUs (AMD EPYC, Intel Xeon).", "search over shapes, conformers and spins, with the learned potential OrbMol-v2, 3 runs (4 to 23 atoms): 13 to 186 s each on 4 vCPUs (AMD EPYC).", "ωB97X-D3(BJ) relaxations and vibrations, and single points in four functionals, in PySCF, 2 runs (4 to 7 atoms): 68 to 96 s each on 4 vCPUs (AMD EPYC).", "search for a reaction's path, with the learned potential OrbMol-v2, 2 runs (30 atoms): 1,640 to 2,098 s each on 16 vCPUs (AMD EPYC).", "ωB97X-D3(BJ) saddle search and vibrations, and single points in four functionals, in PySCF (30 atoms): 10,685 s on 16 vCPUs (AMD EPYC).", "ωB97X-D3(BJ) relaxation of a complex, its vibrations, and single points in four functionals, in PySCF, 2 runs (30 atoms): 5,791 to 6,041 s each on 16 vCPUs (AMD EPYC, Intel Xeon)."]}